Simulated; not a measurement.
{"formula": "AuIr5S8", "space_group": "F-43m", "property": "orbital make-up of the electronic states", "method": {"name": "r²SCAN, with Löwdin's projections of the states", "program": "our DFT code", "known_error": "In our tests on 61 crystals, our DFT code and VASP agreed within 0.05 eV on a centre and 1 point on a share nine times in ten, but another choice of orbitals often changes a share by 10 to 60% of itself, and typically moves a centre by 0.1 eV, or by 0.3 for an early metal's d and 0.7 for a metal's p."}, "notes": ["Our DFT code projects the states on free atoms' orbitals, made orthogonal by Löwdin's method, and our own script averages over energy, so counts and shares are approximate.", "A shell's centre is the mean energy of the middle 80% of its filled states, over all its element's atoms, and its marks are the means around their 10% and 90% points. Its count includes its share of the bonds, so a formally empty shell has one too.", "Energies are from the Fermi level, and states are counted down to −12 eV, or −17 for S 3p. A shell may have gaps between its marks, so its centre is a mean and needn't be a level. Weight in a distant band can pull a mark far out, and the centre too.", "Densities of states are of both spins, and are converged to about 5%, except beside narrow peaks and in dips. Those at the Fermi level are averaged over about 0.1 eV, so beside a steep edge they take in its tail.", "The rest of the states lies in shells that aren't named, such as most elements' outer s, or in no orbital, as between the atoms. Most metals' empty p shells aren't projected on, so their neighbours' counts and shares take in part of that weight.", "These states are calculated without spin–orbit coupling, which would split Au 5d and Ir 5d.", "The remaining notes are on the crystal's structure and ground state.", "The magnetic orders were compared without spin–orbit coupling, which is strong on Ir, and can change which is lowest.", "r²SCAN can give a metal moments that are too large, or that the real one lacks, and can choose the wrong order."], "caution": "The crystal's structure or ground state is in some doubt; see the notes after the results.", "values": {"filled_shells": {"Au 5d": {"electrons_per_atom": 9.5, "centre_eV": -4.3, "lower_mark_eV": -6.5, "upper_mark_eV": -2.0}, "Ir 5d": {"electrons_per_atom": 7.6, "centre_eV": -3.19, "lower_mark_eV": -6.5, "upper_mark_eV": -1.0}, "S 3p": {"electrons_per_atom": 4.4, "centre_eV": -5.03, "lower_mark_eV": -7.4, "upper_mark_eV": -1.4}}, "states_at_the_fermi_level_per_eV_per_atom": 0.4, "mean_states_per_eV_per_atom_in_ranges_from_the_fermi_level": {"−1.5 to 0 eV": 0.59, "−0.3 to 0 eV": 0.31, "0 to 0.3 eV": 0.54, "0 to 1.5 eV": 0.2}, "shares_at_the_fermi_level_percent": {"S 3p": 46, "Ir 5d": 43, "Au 5d": 4, "the rest": 7}, "states_at_the_fermi_level_per_eV_per_atom_of_its_element": {"Au 5d": 0.23, "Ir 5d": 0.47, "S 3p": 0.32}}, "structure": {"cell": {"a": 9.966}, "sites": [["Au", "4a", 0, 0, 0], ["Ir", "4c", 0.25, 0.25, 0.25], ["Ir", "16e", 0.6259, 0.6259, 0.6259], ["S", "16e", 0.3852, 0.3852, 0.3852], ["S", "16e", 0.8602, 0.8602, 0.8602]], "relaxed_in": "r²SCAN", "starting_structure": "a guess, made by putting other elements into a known structure and scaling its cell"}, "ground_state": {"method": "r²SCAN", "program": "our DFT code", "energy_above_hull_meV_per_atom": 135, "magnetic_order": "ferromagnetic", "kind_of_order_is_decided_in_this_method": false}, "notes_on_the_results": {"notes": ["Within 1.5 eV of the Fermi level the density of states, per eV and atom and averaged over about 0.1 eV, is highest (0.82) at −1.20 eV. Unaveraged, it is under 0.002, as in a gap or a very light band, from about +0.62 to +1.22 eV.", "The remaining notes are on the crystal's structure and ground state.", "The magnetic order is undecided, since the lowest states are too close to rank with confidence.", "The Ir ions lie on a symmetry axis and, by a rough count from the net moment, may have their d level partly filled. Uniform strains that split it led to no clearly lower state, but no run started from a Jahn–Teller distortion that alternates from ion to ion. So r²SCAN could have missed a gap that needs such a distortion, or an order of the orbitals or charges."]}, "run_times": {"this_property": ["Our DFT code, r²SCAN single point with density of states (14 atoms, 6×6×6 k-mesh, 12×12×12 k-mesh for the density of states, spin-polarised): 50 s on 16 vCPUs (AMD EPYC)."]}}